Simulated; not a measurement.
{"series": "Core-level shifts of the host's atoms around a guest on a site of O next to an interstitial Li in monoclinic HfO₂", "what_changes": "the guest and the charge, and with them at times the shape or the kind of site", "about": "These values are gathered from the members' own records, and the series may have further members that aren't given here. A pair of members is compared in the methods that have both. The methods disagree on it if two put it in opposite orders, each by more than any stated margin, and it's otherwise too close to tell if one is within that margin. Signs are counted likewise. A percentage is null where the mean size is within the margin. Agreement between methods doesn't show that they're right.", "quantities": [{"quantity": "the Hf 4f shift of the defect's own Hf, or else of the one whose bonds it changes most, or if our count of bonds finds none, of the one within 5.5 Å that has the largest initial-state shift, against its own site in the perfect crystal (or, if it's on none, the mean of the sites), in eV", "methods_and_checks": ["Each is a ΔSCF shift in VASP, with a whole core hole, on r²SCAN's structure in a cell of 144 sites, and is positive for a higher binding energy. A small v is a vacancy. This method missed its lab check: r²SCAN's shifts of hosts' atoms were a mean 56% off those measured for the same bonds at surfaces, at interfaces and in films, mostly too large at charged defects and too small at neutral ones, and its shifts of guests were 89% off. That of Si–H in silicon had the wrong sign, and no metal's line was checked. In our tests on a few gas molecules, this PAW file for Hf, with its frozen core, made Hf 4f shifts from the HfO₂ molecule's line about 0.3 eV (19%) larger than all-electron ΔSCF's in PySCF."], "members": [{"member": "C_O–Li_i(+1)", "note": "The Hf is on or near a site of its own, 2.1 Å from the nearest part of the defect, and has 6 O at 2.05 to 2.28 Å, 1 C at 2.13 Å and 1 Li at 2.81 Å. The site of O that holds C is of kind 1 of 2, which has 4 Hf at 2.14 to 2.25 Å in the perfect crystal. Another Hf's initial-state shift in r²SCAN is the other way, +0.60 eV against this one's -0.37.", "r²SCAN": -0.6, "HSE06": -0.6, "PBEsol": -0.54}, {"member": "C_O–Li_i(-1)", "note": "The Hf is on or near a site of its own, 2.1 Å from the nearest part of the defect, and has 6 O at 2.11 to 2.31 Å, 1 C at 2.13 Å and 1 Li at 2.40 Å. The site of O that holds C is of kind 1 of 2, which has 4 Hf at 2.14 to 2.25 Å in the perfect crystal.", "r²SCAN": -1.24, "HSE06": -1.27, "PBEsol": -1.15}, {"member": "N_O–Li_i(0)", "note": "The Hf is on or near a site of its own, 2.1 Å from the nearest part of the defect, and has 6 O at 2.10 to 2.28 Å, 1 N at 2.14 Å and 1 Li at 2.40 Å. The site of O that holds N is of kind 1 of 2, which has 4 Hf at 2.14 to 2.25 Å in the perfect crystal.", "r²SCAN": -0.44, "HSE06": -0.45, "PBEsol": -0.42}, {"member": "S_O–Li_i(+1)", "note": "The Hf is on or near a site of its own, 2.4 Å from the nearest part of the defect, and has 6 O at 2.03 to 2.41 Å, 1 S at 2.37 Å and 1 Li at 2.49 Å. The site of O that holds S is of kind 2 of 2, which has 3 Hf at 2.04 to 2.14 Å in the perfect crystal.", "r²SCAN": -0.1, "HSE06": -0.09, "PBEsol": -0.11}], "agreement": {"margin": 0.1, "all methods": {"on_each_member's_sign": {"agree": 3, "disagree": 0, "too_close_to_tell": 1}, "on_each_pair's_order": {"agree": 6, "disagree": 0}}, "HSE06 against r²SCAN": {"on_each_member's_sign": {"agree": 3, "disagree": 0, "too_close_to_tell": 1}, "on_each_pair's_order": {"agree": 6, "disagree": 0}, "mean_difference": -0.0075, "mean_absolute_difference_as_percent_of_the_mean_size": 2.1, "mean_absolute_difference_in_changes_between_members_as_percent_of_their_mean_size": 3.6}, "PBEsol against r²SCAN": {"on_each_member's_sign": {"agree": 3, "disagree": 0, "too_close_to_tell": 1}, "on_each_pair's_order": {"agree": 6, "disagree": 0}, "mean_difference": 0.04, "mean_absolute_difference_as_percent_of_the_mean_size": 7.6, "mean_absolute_difference_in_changes_between_members_as_percent_of_their_mean_size": 9.5}}}]}